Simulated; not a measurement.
{"formula": "Y2Pd3AgSn4", "space_group": "P-4m2", "property": "Bader charges", "method": {"name": "r²SCAN, with Bader's analysis of the density", "program": "our DFT code", "known_error": "In our tests on over 100 crystals, our DFT code's and VASP's mean charges of an element differed by 0.01 e in the median, and by about 0.3 e at most, in perchlorates, where our DFT code's match a calculation with all the electrons."}, "notes": ["Sites are numbered by element in the order of the structure's list, and are given only where an element's atoms differ by 0.05 e or more.", "A Bader charge is not an oxidation state: in a salt it's usually smaller, and in an alloy it also counts how the atoms share the space.", "Our own script averages the atoms' charges, and gives any maximum of the density on a bond between two like atoms of a non-metal or metalloid to those atoms.", "Electrons between the atoms, as in an electride, count as an atom's unless the density has a maximum there.", "The values leave out spin–orbit coupling."], "values": {"mean_charges_e": {"Y": 1.74, "Pd": -1.04, "Ag": -0.44, "Sn": 0.02}, "charges_of_unlike_sites_e": {"Pd1": -0.78, "Pd2": -1.17, "Sn1": 0.22, "Sn2": 0.21, "Sn3": -0.18}, "mean_basin_volumes_Å3": {"Y": 17.9, "Pd": 23.2, "Ag": 20.7, "Sn": 23.1}}, "structure": {"cell": {"a": 4.388, "c": 11.357}, "sites": [["Y", "2g", 0, 0.5, 0.2435], ["Pd", "1a", 0, 0, 0], ["Pd", "2g", 0, 0.5, 0.6352], ["Ag", "1b", 0.5, 0.5, 0], ["Sn", "1c", 0.5, 0.5, 0.5], ["Sn", "1d", 0, 0, 0.5], ["Sn", "2g", 0, 0.5, 0.8612]], "relaxed_in": "r²SCAN", "starting_structure": "a guess, made by putting other elements into a known structure and scaling its cell"}, "ground_state": {"method": "r²SCAN", "program": "our DFT code", "energy_above_hull_meV_per_atom": 60, "magnetic_order": "none"}, "run_times": {"this_property": ["Our DFT code, r²SCAN single point with Bader charges (10 atoms, 384 k-points): 47 s on 4 vCPUs (AMD EPYC)."]}}